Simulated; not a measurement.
{"series": "The size of Zn on a site of Si in crystals with a gap, at the charge -1", "what_changes": "the host", "about": "These values are gathered from the members' own records, and the series may have further members that aren't given here. A pair of members is compared in the methods that have both. The methods disagree on it if two put it in opposite orders, each by more than any stated margin, and it's otherwise too close to tell if one is within that margin. Signs are counted likewise. A percentage is null where the mean size is within the margin. Agreement between methods doesn't show that they're right.", "quantities": [{"quantity": "the relaxation volume with the Fermi level tied to the valence band's edge, in Å³", "methods_and_checks": ["Plane-wave PAW DFT, from supercells' stresses, with each method on its own lattice. Against measurements, and as a share of their mean size, HSE06 missed the volumes of 12 dopants in Si, Ge, GaAs and diamond by 20% on average, the pressure shifts of 16 levels in Si, Ge, GaAs and InP by 19%, and the traceless dipoles of 6 defects in Si and diamond by 26%, with every clear sign right. Most of those levels' shifts are largely the band's own. No other host was checked, and so no oxide or nitride."], "members": [{"member": "3C-SiC", "HSE06": 5.6, "DD-r²SCAN": 5.5, "r²SCAN": 5.1}, {"member": "4H-SiC", "HSE06": 5.5, "DD-r²SCAN": 5.4, "r²SCAN": 5.0}, {"member": "SiGe ordered as zinc blende", "HSE06": 3.8, "DD-r²SCAN": 2.8, "r²SCAN": 2.5}, {"member": "orthorhombic Si2N2O", "HSE06": 11.5, "DD-r²SCAN": 11.6, "HSEsol": 11.1}, {"member": "silicon", "HSE06": 2.9, "DD-r²SCAN": 1.9, "r²SCAN": 1.5}, {"member": "α-quartz", "note": "This volume may depend on the supercell."}, {"member": "β-Si3N4", "HSE06": 9.1, "DD-r²SCAN": 8.9, "r²SCAN": 8.7}]}]}